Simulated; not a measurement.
{"formula": "Ra2LuRuO6", "space_group": "Fm-3m", "property": "orbital make-up of the electronic states", "method": {"name": "r²SCAN, with Löwdin's projections of the states", "program": "our DFT code", "known_error": "In our tests on 61 crystals, our DFT code and VASP agreed within 0.05 eV on a centre and 1 point on a share nine times in ten, but another choice of orbitals often changes a share by 10 to 60% of itself, and typically moves a centre by 0.1 eV, or by 0.3 for an early metal's d and 0.7 for a metal's p."}, "notes": ["Our DFT code projects the states on free atoms' orbitals, made orthogonal by Löwdin's method, and our own script averages over energy, so counts and shares are approximate.", "A shell's centre is the mean energy of the middle 80% of its filled states, over all its element's atoms, and its marks are the means around their 10% and 90% points. Its count includes its share of the bonds, so a formally empty shell has one too.", "What a shell has below the lowest energy that is counted, as in the 2s bands of N, O and F, is left out, so its count can be short.", "Energies are from the valence-band top, and states are counted down to −12 eV. A shell may have gaps between its marks, so its centre is a mean and needn't be a level. Weight in a distant band can pull a mark far out, and the centre too.", "The shares of the highest filled and the lowest empty state are means over any states that are degenerate with them. Those within 0.3 eV can differ, since a flatter band nearby can outweigh that state.", "The rest of the states lies in shells that aren't named, such as most elements' outer s, or in no orbital, as between the atoms. Most metals' empty p shells aren't projected on, so their neighbours' counts and shares take in part of that weight.", "The empty d shell of Ra is projected on for the shares, and not for the counts.", "The d shells of Ra and Lu are wide enough to take in part of the neighbours' states, so their weight in the filled states can be too high.", "r²SCAN puts Lu's filled 4f levels too high, so their centre is too shallow.", "These states are calculated without spin–orbit coupling, which would split Lu 4f.", "The remaining notes are on the crystal's structure and ground state.", "Nearly all the compounds of Ra from which the hull is built are copies of like elements' compounds, so a missing competing phase is likelier than usual.", "The magnetic orders were compared without spin–orbit coupling, which is strong on Ru, and can change which is lowest.", "r²SCAN can choose the wrong magnetic order, or give one to a crystal that really has none."], "caution": "The crystal's structure or ground state is in some doubt; see the notes after the results.", "values": {"filled_shells": {"Lu 5d": {"electrons_per_atom": 1.4, "centre_eV": -3.33, "lower_mark_eV": -8.1, "upper_mark_eV": -1.3}, "Lu 4f": {"electrons_per_atom": 14.0, "centre_eV": -2.55, "lower_mark_eV": -2.9, "upper_mark_eV": -1.9}, "Ru 4d": {"electrons_per_atom": 5.6, "centre_eV": -4.04, "lower_mark_eV": -5.6, "upper_mark_eV": -0.3}, "O 2p": {"electrons_per_atom": 5.1, "centre_eV": -2.48, "lower_mark_eV": -5.1, "upper_mark_eV": -0.8}}, "shares_within_0.3_eV_of_the_valence_band_top_percent": {"O 2p": 56, "Ru 4d": 35, "Ra 6d": 3, "Lu 5d": 1, "Lu 4f": 1, "the rest": 4}, "shares_within_0.3_eV_of_the_conduction_band_bottom_percent": {"Ru 4d": 62, "O 2p": 22, "Lu 5d": 10, "Ra 6d": 3, "the rest": 2}, "shares_of_the_highest_filled_state_percent": {"O 2p": 58, "Ru 4d": 37, "Ra 6d": 3, "the rest": 2}, "shares_of_the_lowest_empty_state_percent": {"Ru 4d": 65, "O 2p": 16, "Lu 5d": 13, "Ra 6d": 4, "the rest": 2}}, "structure": {"cell": {"a": 8.373}, "sites": [["Ra", "8c", 0.25, 0.25, 0.25], ["Lu", "4a", 0, 0, 0], ["Ru", "4b", 0.5, 0.5, 0.5], ["O", "24e", 0.2639, 0, 0]], "relaxed_in": "r²SCAN", "starting_structure": "a guess, made by putting other elements into another crystal's structure, with its cell estimated from like compounds, by learned potentials and a fit to DFT's volumes"}, "ground_state": {"method": "r²SCAN", "program": "our DFT code", "energy_above_hull_meV_per_atom": 0, "magnetic_order": "antiferromagnetic"}, "notes_on_the_results": {"notes": ["The remaining notes are on the crystal's structure and ground state.", "Without a U, the gap in r²SCAN of a compound with moments on an open d shell can be several times too narrow."]}, "run_times": {"this_property": ["Our DFT code, r²SCAN single point with density of states, 2 runs (20 atoms, 100 k-points, 700-point k-mesh for the density of states, spin-polarised): 42 to 53 s each on 16 vCPUs (Intel Xeon).", "Of these, the runs added for the analysis of the shells (methods run: r²SCAN) used 11 vCPU-minutes.", "Of these, the runs added for the analysis of the band edges (methods run: r²SCAN) used 14 vCPU-minutes.", "A calculation may also rest on runs that weren't added for it."]}}